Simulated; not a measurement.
{"formula": "BaPdO3", "space_group": "P6_3cm", "property": "Bader charges", "method": {"name": "r²SCAN, with Bader's analysis of the density", "program": "our DFT code", "known_error": "In our tests on over 100 crystals, our DFT code's and VASP's mean charges of an element differed by 0.01 e in the median, and by about 0.3 e at most, in perchlorates, where our DFT code's match a calculation with all the electrons."}, "notes": ["A Bader charge is not an oxidation state: in a salt it's usually smaller, and in an alloy it also counts how the atoms share the space.", "Our own script averages the atoms' charges, and gives any maximum of the density on a bond between two like atoms of a non-metal or metalloid to those atoms.", "The remaining notes are on the crystal's structure and ground state.", "In our tests on compounds of Rh, Ir, Pd, Pt or Au with oxygen or a halogen, the gap in r²SCAN was typically 30 to 50% narrower than HSE06's, which may itself be too wide."], "structure": {"cell": {"a": 9.858, "c": 5.367}, "sites": [["Ba", "6c", 0.3343, 0, 0], ["Pd", "2a", 0, 0, 0.1353], ["Pd", "4b", "1/3", "2/3", 0.3542], ["O", "6c", 0.1528, 0, 0.3833], ["O", "12d", 0.1809, 0.5138, 0.6063]], "relaxed_in": "r²SCAN", "starting_structure": "a guess, made by putting other elements into another crystal's structure, and relaxing or resizing it with learned potentials"}, "values": {"mean_charges_e": {"Ba": 1.64, "Pd": 1.38, "O": -1.01}, "mean_basin_volumes_Å3": {"Ba": 23.7, "Pd": 11.0, "O": 13.5}}, "ground_state": {"method": "r²SCAN", "program": "our DFT code", "energy_above_hull_meV_per_atom": 0, "magnetic_order": "none"}, "run_times": {"this_property": ["Our DFT code, r²SCAN single point with Bader charges (30 atoms, 112 k-points): 44 s on 4 vCPUs (AMD EPYC)."]}}